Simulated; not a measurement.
{"series": "Wet etching by OH⁻, with no further water molecules: Si(SiH₃)–SiH₃, with OH or F on the centre", "what_changes": "the number of F groups on the centre", "about": "These values are gathered from the members' own records, and the series may have further members that aren't given here. A pair of members is compared in the methods that have both. The methods disagree on it if two put it in opposite orders, each by more than any stated margin, and it's otherwise too close to tell if one is within that margin. Signs are counted likewise. A percentage is null where the mean size is within the margin. Agreement between methods doesn't show that they're right.", "quantities": [{"quantity": "the free-energy barrier at 25 °C, in kJ/mol, as the largest rise from the separate reactants, their complex or an intermediate", "methods_and_checks": ["Each cluster is a free molecule, whose name gives the bond that breaks after a dash, or as atoms 1 and 2 of its SMILES, and one step's rate isn't a film's etch rate. The functionals' values are def2-TZVPD single points by PySCF 2.15.1, in SMD water unless another continuum is named, on B3LYP-D4's structures, which a learned potential proposed, and with B3LYP-D4's vibrations. Any CCSD(T) is Psi4 1.11's DLPNO, with MP2's correction to the basis limit and ωB97M-V's solvation. The separate reactants are the cluster alone, and the etchant with its waters, each at 1 mol/L but for water, which is pure. Every method's barrier is along the path whose top is the lowest found by ωB97M-V, though it may start from a minimum beside that path, and every method's highest free energy is on that same path, which needn't be the lowest by the other methods. These calculations missed their check against measurements. ωB97M-V's barriers are 13 kJ/mol (17%) off on average for molecules in water, and order 49 of 53 clearly different pairs rightly, but its differences are about as far off as the measured ones are large. Against films' etch rates it's 27 kJ/mol (30%) off for Si, Ge and their compounds, and 44 (54%) too low for metals' oxides. It orders only 24 of 35 clear pairs of films rightly, and wrongly makes nitride faster than silica in dilute HF, and Ge slower than Si in H₂O₂.", "The continuum alone hydrates a small ion too weakly, so with few waters the separate reactants lie too high, by tens of kJ/mol where there are none, and the levels above them are too low. The barrier can still be much higher, with so little water to carry a proton or hydrate the group that leaves.", "Water's own path also runs in such a bath, so a barrier above water's doesn't mean that this etchant slows the step."], "members": [{"member": "Si(SiH₃)(OH)₂–SiH₃", "note": "Associative.", "ωB97M-V": 52.3, "PBE0-D3(BJ)": 58.6, "r²SCAN-D4": 57.0, "LC-ωPBE-D3(BJ)": 56.0, "CCSD(T)": 59.0, "ωB97M-V in C-PCM": 47.8}, {"member": "Si(SiH₃)F₂–SiH₃", "note": "Associative.", "ωB97M-V": 34.2, "PBE0-D3(BJ)": 34.7, "r²SCAN-D4": 35.0, "LC-ωPBE-D3(BJ)": 50.6, "CCSD(T)": 32.3, "ωB97M-V in C-PCM": 31.2}], "agreement": {"margin": 4.0, "all methods": {"on_each_member's_sign": {"agree": 2, "disagree": 0}, "on_each_pair's_order": {"agree": 1, "disagree": 0}}, "PBE0-D3(BJ) against ωB97M-V": {"on_each_member's_sign": {"agree": 2, "disagree": 0}, "on_each_pair's_order": {"agree": 1, "disagree": 0}, "mean_difference": 3.4, "mean_absolute_difference_as_percent_of_the_mean_size": 7.9, "mean_absolute_difference_in_changes_between_members_as_percent_of_their_mean_size": 32.0}, "r²SCAN-D4 against ωB97M-V": {"on_each_member's_sign": {"agree": 2, "disagree": 0}, "on_each_pair's_order": {"agree": 1, "disagree": 0}, "mean_difference": 2.75, "mean_absolute_difference_as_percent_of_the_mean_size": 6.4, "mean_absolute_difference_in_changes_between_members_as_percent_of_their_mean_size": 21.5}, "LC-ωPBE-D3(BJ) against ωB97M-V": {"on_each_member's_sign": {"agree": 2, "disagree": 0}, "on_each_pair's_order": {"agree": 1, "disagree": 0}, "mean_difference": 10.1, "mean_absolute_difference_as_percent_of_the_mean_size": 23.2, "mean_absolute_difference_in_changes_between_members_as_percent_of_their_mean_size": 70.2}, "CCSD(T) against ωB97M-V": {"on_each_member's_sign": {"agree": 2, "disagree": 0}, "on_each_pair's_order": {"agree": 1, "disagree": 0}, "mean_difference": 2.4, "mean_absolute_difference_as_percent_of_the_mean_size": 9.9, "mean_absolute_difference_in_changes_between_members_as_percent_of_their_mean_size": 47.5}, "ωB97M-V in C-PCM against ωB97M-V": {"on_each_member's_sign": {"agree": 2, "disagree": 0}, "on_each_pair's_order": {"agree": 1, "disagree": 0}, "mean_difference": -3.75, "mean_absolute_difference_as_percent_of_the_mean_size": 8.7, "mean_absolute_difference_in_changes_between_members_as_percent_of_their_mean_size": 8.3}}}, {"quantity": "the path's highest free energy above the separate reactants at 25 °C, in kJ/mol", "methods_and_checks": ["Each cluster is a free molecule, whose name gives the bond that breaks after a dash, or as atoms 1 and 2 of its SMILES, and one step's rate isn't a film's etch rate. The functionals' values are def2-TZVPD single points by PySCF 2.15.1, in SMD water unless another continuum is named, on B3LYP-D4's structures, which a learned potential proposed, and with B3LYP-D4's vibrations. Any CCSD(T) is Psi4 1.11's DLPNO, with MP2's correction to the basis limit and ωB97M-V's solvation. The separate reactants are the cluster alone, and the etchant with its waters, each at 1 mol/L but for water, which is pure. Every method's barrier is along the path whose top is the lowest found by ωB97M-V, though it may start from a minimum beside that path, and every method's highest free energy is on that same path, which needn't be the lowest by the other methods. These calculations missed their check against measurements. ωB97M-V's barriers are 13 kJ/mol (17%) off on average for molecules in water, and order 49 of 53 clearly different pairs rightly, but its differences are about as far off as the measured ones are large. Against films' etch rates it's 27 kJ/mol (30%) off for Si, Ge and their compounds, and 44 (54%) too low for metals' oxides. It orders only 24 of 35 clear pairs of films rightly, and wrongly makes nitride faster than silica in dilute HF, and Ge slower than Si in H₂O₂.", "The continuum alone hydrates a small ion too weakly, so with few waters the separate reactants lie too high, by tens of kJ/mol where there are none, and the levels above them are too low. The barrier can still be much higher, with so little water to carry a proton or hydrate the group that leaves.", "Water's own path also runs in such a bath, so a barrier above water's doesn't mean that this etchant slows the step."], "members": [{"member": "Si(SiH₃)(OH)₂–SiH₃", "ωB97M-V": -3.3, "PBE0-D3(BJ)": -1.9, "r²SCAN-D4": -9.3, "LC-ωPBE-D3(BJ)": 4.0, "CCSD(T)": 1.6, "ωB97M-V in C-PCM": -29.8}, {"member": "Si(SiH₃)F₂–SiH₃", "ωB97M-V": 18.8, "PBE0-D3(BJ)": 20.8, "r²SCAN-D4": 16.1, "LC-ωPBE-D3(BJ)": 22.3, "CCSD(T)": 20.4, "ωB97M-V in C-PCM": 19.8}], "agreement": {"margin": 4.0, "all methods": {"on_each_member's_sign": {"agree": 1, "disagree": 0, "too_close_to_tell": 1}, "on_each_pair's_order": {"agree": 1, "disagree": 0}}, "PBE0-D3(BJ) against ωB97M-V": {"on_each_member's_sign": {"agree": 1, "disagree": 0, "too_close_to_tell": 1}, "on_each_pair's_order": {"agree": 1, "disagree": 0}, "mean_difference": 1.7, "mean_absolute_difference_as_percent_of_the_mean_size": 15.4, "mean_absolute_difference_in_changes_between_members_as_percent_of_their_mean_size": 2.7}, "r²SCAN-D4 against ωB97M-V": {"on_each_member's_sign": {"agree": 1, "disagree": 0, "too_close_to_tell": 1}, "on_each_pair's_order": {"agree": 1, "disagree": 0}, "mean_difference": -4.35, "mean_absolute_difference_as_percent_of_the_mean_size": 39.4, "mean_absolute_difference_in_changes_between_members_as_percent_of_their_mean_size": 14.9}, "LC-ωPBE-D3(BJ) against ωB97M-V": {"on_each_member's_sign": {"agree": 1, "disagree": 0, "too_close_to_tell": 1}, "on_each_pair's_order": {"agree": 1, "disagree": 0}, "mean_difference": 5.4, "mean_absolute_difference_as_percent_of_the_mean_size": 48.9, "mean_absolute_difference_in_changes_between_members_as_percent_of_their_mean_size": 17.2}, "CCSD(T) against ωB97M-V": {"on_each_member's_sign": {"agree": 1, "disagree": 0, "too_close_to_tell": 1}, "on_each_pair's_order": {"agree": 1, "disagree": 0}, "mean_difference": 3.25, "mean_absolute_difference_as_percent_of_the_mean_size": 29.4, "mean_absolute_difference_in_changes_between_members_as_percent_of_their_mean_size": 14.9}, "ωB97M-V in C-PCM against ωB97M-V": {"on_each_member's_sign": {"agree": 1, "disagree": 0, "too_close_to_tell": 1}, "on_each_pair's_order": {"agree": 1, "disagree": 0}, "mean_difference": -12.8, "mean_absolute_difference_as_percent_of_the_mean_size": 124.4, "mean_absolute_difference_in_changes_between_members_as_percent_of_their_mean_size": 124.4}}}]}